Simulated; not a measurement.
{"series": "Substitutional Si at the 1/2⟨111⟩ 71° mixed dislocation in bcc elements", "what_changes": "the host", "about": "These values are gathered from the members' own records, and the series may have further members that aren't given here. A pair of members is compared in the methods that have both. The methods disagree on it if two put it in opposite orders, each by more than any stated margin, and it's otherwise too close to tell if one is within that margin. Signs are counted likewise. A percentage is null where the mean size is within the margin. Agreement between methods doesn't show that they're right.", "quantities": [{"quantity": "the binding energy at the best place found, in eV (positive for attraction)", "methods_and_checks": ["Plane-wave PAW DFT, on periodic arrays of dislocations 1 to 4 nm apart. PBEsol relaxed the structures, or RPBE those of Fe, Co and Ni, and the other methods are single points. This kind of calculation narrowly missed its check against measurements. r²SCAN gave 9 of 13 bindings within a factor of 1.5 (median error 18%), while H in Al, N in Fe, O in Ta and Ag in Al were 36 to 70% too weak. Differences between like cases had 13 of 16 signs right, but a median error of 53%, where 50% was allowed. That covers only the hosts Al, Fe, Ni, Cu, Ag, Ta and W."], "members": [{"member": "Nb", "PBEsol": 0.74, "r²SCAN": 0.81, "RPBE": 0.79}, {"member": "Mo", "PBEsol": 1.03, "r²SCAN": 1.11, "RPBE": 1.03}, {"member": "Ta", "PBEsol": 1.14, "r²SCAN": 1.22, "RPBE": 1.16}, {"member": "W", "PBEsol": 1.38, "r²SCAN": 1.49, "RPBE": 1.36}], "agreement": {"margin": 0.03, "all methods": {"on_each_member's_sign": {"agree": 4, "disagree": 0}, "on_each_pair's_order": {"agree": 6, "disagree": 0}}, "r²SCAN against PBEsol": {"on_each_member's_sign": {"agree": 4, "disagree": 0}, "on_each_pair's_order": {"agree": 6, "disagree": 0}, "mean_difference": 0.085, "mean_absolute_difference_as_percent_of_the_mean_size": 7.9, "mean_absolute_difference_in_changes_between_members_as_percent_of_their_mean_size": 5.9}, "RPBE against PBEsol": {"on_each_member's_sign": {"agree": 4, "disagree": 0}, "on_each_pair's_order": {"agree": 6, "disagree": 0}, "mean_difference": 0.0125, "mean_absolute_difference_as_percent_of_the_mean_size": 2.1, "mean_absolute_difference_in_changes_between_members_as_percent_of_their_mean_size": 11.3}}}]}